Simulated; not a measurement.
{"formula": "Cs2LiGdAt6", "space_group": "Fm-3m", "property": "magnetic ground state among collinear orders", "method": {"name": "r²SCAN+rVV10", "program": "dft", "known_error": "On compounds whose moments are Gd's in our tests, it told rightly whether a magnet has a net moment or is an antiferromagnet in 74 of 88, and gave a net moment to 14 of the 68 antiferromagnets."}, "notes": ["The moments are spins alone, and a site's is that within a sphere whose radius is about 0.4 of its atom's shortest bond.", "The values with spin–orbit coupling rest on a further run, with no atom moved and the spins started along c. All the others leave it out.", "Nearly all the compounds of At from which the hull is built are copies of like elements' compounds, so a missing competing phase is likelier than usual.", "Spin–orbit coupling, left out unless a result names it, is strong in At. In our r²SCAN tests it raised four astatides' formation energies by 0.2 eV per At atom, lowered KAtF₄'s by as much, and narrowed the astatides' gaps by up to 0.9 eV.", "The gap in r²SCAN+rVV10 is typically 20 to 30% too narrow, by our tests.", "With spin–orbit coupling a gap in r²SCAN+rVV10 is usually too narrow, so it needn't be nearer the real one than the gap without."], "caution": "Some of these results are doubtful; see the notes after them.", "values": {"magnetic_order": "antiferromagnetic", "kind_of_order_is_decided_in_this_method": false, "net_moment_μB_per_formula_unit": 0.0, "site_moments_μB": {"Gd": [7.01, -7.01]}, "with_spin_orbit": {"sizes_of_spin_moments_μB": {"Gd": 6.99}}, "without_it_on_the_same_k_points": {"sizes_of_spin_moments_μB": {"Gd": 7.01}}, "list_of_orders": [{"order": "the ground state's order (spins opposed in 2/3 of the Gd–Gd pairs at 8.65 Å)", "energy_meV_per_magnetic_atom": -0.5}, {"order": "spins opposed in half of the Gd–Gd pairs at 8.65 Å", "energy_meV_per_magnetic_atom": -0.3}, {"order": "parallel spins", "energy_meV_per_magnetic_atom": 0}]}, "structure": {"cell": {"a": 12.229}, "sites": [["Cs", "8c", 0.25, 0.25, 0.25], ["Li", "4a", 0, 0, 0], ["Gd", "4b", 0.5, 0.5, 0.5], ["At", "24e", 0.2459, 0, 0]], "relaxed_in": "r²SCAN+rVV10", "starting_structure": "a guess, made by putting other elements into another crystal's structure, with its cell estimated from like compounds, by learned potentials and a fit to DFT's volumes"}, "ground_state": {"method": "r²SCAN+rVV10", "program": "dft", "energy_above_hull_meV_per_atom": 11}, "notes_on_the_results": {"notes": ["By their coarse meshes of k-points, the list's energies can be several meV off.", "The magnetic order is undecided, since the lowest states are too close to rank with confidence. One of them has a net moment of 7.0 μB per formula unit, and the values are for another. Spins are opposed in 2/3 of the Gd–Gd pairs at 8.65 Å and in none at 12.23 Å. The spins form alternating (100) layers, 6.1 Å apart. With its spins parallel, the net moment is 7.00 μB per formula unit, which counts the spin outside the spheres too. The spins lie 8.6 Å or more apart and hardly couple, so they would be paramagnetic at all but the lowest temperatures.", "This is the lowest state found from three collinear starts. The list's distances and energies, per Gd, are from rougher runs with fewer k-points, on the structure relaxed from parallel spins. With the full k-points, and relaxed only where that promised a gain, this state lies 0.4 meV per Gd below parallel spins. Relaxing this order promised next to no gain, so its structure is the one to which the parallel start relaxed.", "The ground state's band edges weren't searched for again with spin–orbit coupling, so its gap with that may be too wide."]}}